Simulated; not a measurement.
{"material": "I4/mmm Sr₂ZnN₂(001) on I-43m Ca₄Al₆O₁₃(100)", "family": "junctions of semiconductors and insulators", "design": {"substrate": "Ca4Al6O13", "film": "Sr2ZnN2", "fit": 1}, "method": "One abrupt interface between two stoichiometric slabs in vacuum, at 0 K, with the film strained to the substrate. Indices are on the axes of each space group's standard setting. Each crystal was relaxed beforehand in r²SCAN+rVV10 in VASP. The learned potential PET-MAD ranked its faces and endings, and with D3 chose the arrangement, and but for magnetic metals and some other magnets set the film's thinning and inner displacements and each slab's far face, which DFT holds as they are. r²SCAN+rVV10 in our DFT code (PAW, 480 eV, dipole correction) relaxed up to 6 Å on each side of the interface, and the same atoms of each slab alone, for up to three pairs of endings. The values are those of the pair with the highest work of separation less the cost of its two cuts, which is the potential's less what the bare slabs gain in DFT. Band edges are those of the unstrained bulk crystals in HSE06, plus any spin–orbit shift from r²SCAN in VASP, lined up by the atoms' potentials in each slab's middle, and followed to the interface along any field there.", "check_against_measurements": {"summary": "The valence offsets were compared with published measurements on 103 pairs, whatever face was measured, and the conduction offsets on 40, many of them derived from measured gaps. They were 0.91 and 0.93 eV off (root mean square). Half of the valence offsets were within 0.38 eV, but 19 missed by over 1 eV, and the worst by 3.9 eV. Sorted afterwards, those with a face that is said to be made neutral by a partly filled plane, or with a warning of a field, did no better than predicting no change, and those with a gap of over 6 eV were about 1.2 eV off. The work and the dipole are unchecked. About a fifth of the library was added after this comparison: most of its magnets, ordered alloys and semimetals, every crystal of over 24 atoms, and those with Pr, Nd or a noble gas.", "properties": {"valence offset": {"bar": "missed, with a mean error in a change of 0.92 eV, against a bar of 0.35 and 1.76 for predicting no change", "least_change_taken_as_resolved": "0.95 eV"}, "conduction offset": {"bar": "missed, with a mean error in a change of 0.70 eV, against a bar of 0.35 and 1.42 for predicting no change", "least_change_taken_as_resolved": "0.95 eV"}}}, "known_limit": "Our DFT code often warns that a k-mesh, which is shifted off Γ, lacks the crystal's symmetry. For 107 bulk crystals with that warning, the HSE06 gaps were within 0.1 eV of VASP's. Its effect on the slabs is untested.", "warnings": ["Nothing tests how far the two crystals would react in time, or whether this interface could be grown. Other faces, endings or oxygen contents can give very different values."], "caution": "Some of these results are doubtful; see the notes after them.", "substrate": {"formula": "Ca4Al6O13", "space_group": "I-43m", "lattice_lengths_A": [8.784, 8.784, 8.784], "face": "(100)", "cells_in_the_ending": 1, "outer_planes_before_relaxing": "CaO, Al at 1.0 Å, CaO₃ at 1.9 Å, O₂ at 2.4 Å (the cut goes through a plane of Ca₂O₄, and leaves it partly filled, with CaO)", "on_the_relaxed_bare_face": "each element's outermost atom lies at a depth of 0.0 Å for O, 0.1 Å for Ca and 0.6 Å for Al", "hse06_gap_eV": 5.6, "r2scan_rvv10_gap_without_spin_orbit_coupling_eV": 4.43, "spin_orbit_coupling_included": false, "bare_ionisation_energy_eV": 6.26, "bare_electron_affinity_eV": 0.67}, "film": {"formula": "Sr2ZnN2", "space_group": "I4/mmm", "lattice_lengths_A": [3.841, 3.841, 12.784], "face": "(001)", "cells_in_the_ending": 1, "outer_planes_before_relaxing": "SrN, Zn at 2.0 Å", "on_the_relaxed_bare_face": "each element's outermost atom lies at a depth of 0.0 Å for Sr, 0.2 Å for N and 2.0 Å for Zn", "note": "The lattice lengths are the unstrained crystal's, and the bare levels the strained film's.", "hse06_gap_eV": 1.62, "r2scan_rvv10_gap_without_spin_orbit_coupling_eV": 1.08, "spin_orbit_coupling_included": true, "bare_ionisation_energy_eV": 2.43, "bare_electron_affinity_eV": 0.81}, "fit": "5 cells of Sr₂ZnN₂(001) on 1 of Ca₄Al₆O₁₃(100), with [120] along [001], in 77.2 Å² and 215 atoms; the film is strained by +2.3% and +2.3% in the plane and −0.7% along its normal", "values": {"valence_offset_eV": 3.78, "conduction_offset_eV": -0.2, "work_of_separation_J_per_m2": 1.52, "shortest_distance_across_A": 1.81, "interface_dipole_eV": -0.06, "alignment": "straddling (type I), with the lower conduction edge in Sr₂ZnN₂ and the higher valence edge in Sr₂ZnN₂"}, "standard_errors": {}, "definitions": {"valence_offset_eV": "The film's valence edge less the substrate's.", "conduction_offset_eV": "The film's conduction edge less the substrate's.", "work_of_separation_J_per_m2": "The energy to part the interface into two relaxed slabs, with the film still strained.", "shortest_distance_across_A": "The shortest distance between an atom of the substrate and one of the film.", "interface_dipole_eV": "How far joining raises the film's levels against the substrate's, from where a common vacuum level puts them."}, "search": ["the learned potential PET-MAD, with D3's dispersion, relaxed 32 placings, and has a work of separation of 1.61 J/m² for this one", "Ca₄Al₆O₁₃ ends, before relaxing and in one cell of its face, in CaO, Al at 1.0 Å, CaO₃ at 1.9 Å, O₂ at 2.4 Å (the cut goes through a plane of Ca₂O₄, and leaves it partly filled, with CaO)", "Sr₂ZnN₂ ends, before relaxing and in one cell of its face, in SrN, Zn at 2.0 Å"], "other_endings": [], "bonding": "shortest distance across 1.81 Å (N–Al, the film's atom first); contacts within 1.17 times their covalent radii and 0.7 Å of both atoms' shortest: N–Al 1.3 per nm² at 1.81 Å, N–Ca 3.9 per nm² at 2.25–2.56 Å, Sr–O 10.4 per nm² at 2.36–2.97 Å, Sr–Ca 1.3 per nm² at 2.94 Å, Sr–Al 1.3 per nm² at 3.34 Å", "structure": {"cell_A": [[8.784, 0.0, 0.0], [0.0, 8.784, 0.0], [0.0, 0.0, 60.48]], "symbols": "O Ca Al Ca O O O O O Al Al Al Al O O O O O O O Ca Ca Al Al Ca Ca O O O O O O Al Al Al Al O O O O O O O Ca Ca Al Al Ca Ca O O O O O O Al Al Al Al O O O O O O O Ca Ca Al Al Ca Ca O O O O O O Al Al Al Al O O O O O O O Ca Ca Al Al Ca Ca O O O O O O Al Al Al Al O O O O O O Ca Al Ca O Sr N Zn N Sr Sr N Zn N Sr Sr N Zn N Sr Sr N Zn N Sr Sr N Zn N Sr Sr N Zn N Sr Sr N Zn N Sr Sr N Zn N Sr Sr N Zn N Sr Sr N Zn N Sr Sr N Zn N Sr Sr N Zn N Sr Sr N Zn N Sr Sr N Zn N Sr Sr N Zn N Sr Sr N Zn N Sr Sr N Zn N Sr Sr N Zn N Sr Sr N Zn N Sr Sr N Zn N Sr", "substrate_atoms": 115, "positions_from_the_learned_potential_A": [[0.8, 2.04, 6.9], [3.03, 1.89, 6.98], [0.29, 3.56, 7.47], [7.35, 1.17, 8.1], [4.99, 1.2, 8.0], [7.48, 3.46, 8.06], [1.29, 4.85, 7.9], [3.2, 3.09, 8.72], [5.71, 5.69, 8.56], [6.62, 4.37, 9.28], [4.61, 6.43, 9.57], [2.23, 4.42, 9.3], [4.48, 2.11, 9.42], [8.44, 0.33, 9.75], [3.15, 5.72, 10.07], [5.65, 3.17, 10.16], [3.62, 1.18, 10.64], [5.22, 7.58, 10.66], [1.28, 3.7, 10.6], [7.58, 5.14, 10.54], [7.53, 7.42, 10.77], [1.32, 1.42, 10.75], [0.0, 4.4, 11.56], [4.39, 8.78, 11.65], [2.99, 5.71, 12.42], [5.78, 3.04, 12.42], [0.77, 5.64, 12.54], [8.02, 3.18, 12.56], [3.18, 7.94, 12.61], [5.58, 0.81, 12.62], [7.55, 7.55, 13.01], [1.23, 1.23, 13.01], [2.2, 8.78, 13.79], [0.0, 2.2, 13.79], [6.59, 0.0, 13.79], [0.0, 6.59, 13.79], [4.39, 4.39, 13.79], [7.55, 1.23, 14.58], [1.23, 7.55, 14.58], [8.0, 5.62, 15.02], [0.79, 3.16, 15.02], [5.62, 8.0, 15.02], [3.16, 0.79, 15.02], [3.04, 3.04, 15.14], [5.74, 5.74, 15.14], [4.39, 0.0, 15.99], [0.0, 4.39, 15.99], [7.43, 1.35, 16.84], [1.35, 7.43, 16.84], [5.18, 1.23, 16.96], [3.6, 7.55, 16.96], [7.55, 3.6, 16.96], [1.23, 5.18, 16.96], [3.16, 3.16, 17.4], [5.62, 5.62, 17.4], [6.59, 4.39, 18.19], [4.39, 6.59, 18.19], [2.2, 4.39, 18.19], [4.39, 2.2, 18.19], [0.0, 0.0, 18.19], [3.16, 5.62, 18.97], [5.62, 3.16, 18.97], [3.6, 1.23, 19.42], [5.18, 7.55, 19.42], [1.23, 3.6, 19.42], [7.55, 5.18, 19.42], [7.43, 7.43, 19.54], [1.35, 1.35, 19.54], [0.0, 4.39, 20.38], [4.39, 0.0, 20.38], [3.04, 5.74, 21.23], [5.74, 3.04, 21.23], [0.79, 5.62, 21.35], [8.0, 3.16, 21.35], [3.16, 8.0, 21.35], [5.62, 0.79, 21.35], [7.55, 7.55, 21.79], [1.23, 1.23, 21.79], [2.2, 8.78, 22.58], [0.0, 2.2, 22.58], [6.59, 0.0, 22.58], [0.0, 6.59, 22.58], [4.39, 4.39, 22.58], [7.55, 1.23, 23.37], [1.23, 7.55, 23.37], [8.02, 5.63, 23.84], [0.78, 3.18, 23.81], [5.65, 8.01, 23.85], [3.2, 0.82, 23.77], [3.01, 3.05, 23.9], [5.79, 5.74, 23.86], [4.37, 8.78, 24.77], [8.7, 4.33, 24.81], [7.38, 1.23, 25.64], [1.19, 7.31, 25.56], [5.07, 1.14, 25.89], [3.53, 7.46, 25.59], [7.41, 3.52, 25.68], [1.02, 5.1, 25.92], [3.1, 3.3, 26.17], [5.57, 5.54, 26.17], [6.5, 4.25, 26.98], [4.11, 6.25, 26.61], [2.06, 4.37, 27.11], [4.16, 2.18, 27.01], [0.07, 8.73, 26.71], [3.0, 5.75, 27.79], [5.37, 3.18, 27.81], [3.48, 1.17, 28.29], [1.31, 3.45, 28.37], [7.51, 4.88, 28.27], [1.11, 1.01, 28.29], [8.46, 3.6, 29.07], [5.7, 1.06, 29.09], [7.85, 1.95, 28.88], [1.15, 0.43, 53.58], [2.03, 3.06, 53.32], [2.02, 3.06, 51.5], [2.02, 3.06, 49.68], [1.14, 0.43, 49.5], [2.02, 3.06, 47.19], [1.14, 0.43, 47.0], [1.14, 0.43, 45.18], [1.14, 0.43, 43.35], [2.02, 3.06, 43.16], [1.14, 0.43, 40.84], [2.02, 3.06, 40.66], [2.02, 3.06, 38.83], [2.02, 3.06, 37.01], [1.14, 0.43, 36.82], [2.04, 3.04, 34.5], [1.13, 0.43, 34.2], [3.03, 5.55, 32.64], [3.46, 5.26, 30.95], [2.75, 2.94, 30.36], [2.91, 5.7, 53.58], [3.79, 8.33, 53.32], [3.78, 8.33, 51.5], [3.78, 8.33, 49.68], [2.9, 5.7, 49.5], [3.78, 8.33, 47.19], [2.9, 5.7, 47.0], [2.9, 5.7, 45.18], [2.9, 5.7, 43.35], [3.78, 8.33, 43.16], [2.9, 5.7, 40.84], [3.78, 8.33, 40.66], [3.78, 8.33, 38.83], [3.78, 8.33, 37.01], [2.9, 5.7, 36.82], [3.8, 8.32, 34.47], [2.82, 5.73, 34.42], [4.86, 2.16, 32.66], [5.24, 2.26, 30.92], [3.48, 7.49, 30.0], [6.42, 7.45, 53.58], [7.3, 1.3, 53.32], [7.3, 1.3, 51.5], [7.29, 1.3, 49.68], [6.41, 7.45, 49.5], [7.29, 1.31, 47.19], [6.41, 7.45, 47.0], [6.41, 7.45, 45.18], [6.41, 7.45, 43.35], [7.29, 1.31, 43.16], [6.41, 7.46, 40.84], [7.29, 1.31, 40.66], [7.29, 1.31, 38.83], [7.29, 1.3, 37.01], [6.41, 7.46, 36.82], [7.3, 1.29, 34.57], [6.38, 7.47, 34.16], [8.33, 4.11, 32.58], [8.44, 4.13, 30.8], [7.76, 1.41, 31.17], [8.18, 3.94, 53.58], [0.27, 6.57, 53.32], [0.27, 6.57, 51.5], [0.26, 6.57, 49.68], [8.17, 3.94, 49.5], [0.26, 6.58, 47.19], [8.17, 3.94, 47.0], [8.17, 3.94, 45.18], [8.17, 3.94, 43.35], [0.26, 6.58, 43.16], [8.17, 3.94, 40.84], [0.26, 6.58, 40.66], [0.26, 6.58, 38.83], [0.26, 6.58, 37.01], [8.17, 3.94, 36.82], [0.28, 6.6, 34.47], [8.14, 3.93, 34.35], [1.36, 0.16, 32.4], [1.25, 0.03, 30.57], [8.45, 6.75, 29.79], [4.67, 2.18, 53.58], [5.54, 4.82, 53.32], [5.54, 4.82, 51.5], [5.53, 4.82, 49.68], [4.65, 2.18, 49.5], [5.54, 4.82, 47.19], [4.66, 2.18, 47.0], [4.66, 2.18, 45.18], [4.66, 2.18, 43.35], [5.53, 4.82, 43.16], [4.66, 2.18, 40.84], [5.54, 4.82, 40.66], [5.53, 4.82, 38.83], [5.53, 4.82, 37.01], [4.66, 2.18, 36.82], [5.55, 4.84, 34.48], [4.61, 2.17, 34.43], [6.25, 7.54, 32.31], [6.26, 7.74, 30.46], [5.72, 4.6, 30.19]], "relaxed_positions_A": [[0.8, 2.04, 6.9], [3.03, 1.89, 6.98], [0.29, 3.56, 7.47], [7.35, 1.17, 8.1], [4.99, 1.2, 8.0], [7.48, 3.46, 8.06], [1.29, 4.85, 7.9], [3.2, 3.09, 8.72], [5.71, 5.69, 8.56], [6.62, 4.37, 9.28], [4.61, 6.43, 9.57], [2.23, 4.42, 9.3], [4.48, 2.11, 9.42], [8.44, 0.33, 9.75], [3.15, 5.72, 10.07], [5.65, 3.17, 10.16], [3.62, 1.18, 10.64], [5.22, 7.58, 10.66], [1.28, 3.7, 10.6], [7.58, 5.14, 10.54], [7.53, 7.42, 10.77], [1.32, 1.42, 10.75], [0.0, 4.4, 11.56], [4.39, 8.78, 11.65], [2.99, 5.71, 12.42], [5.78, 3.04, 12.42], [0.77, 5.64, 12.54], [8.02, 3.18, 12.56], [3.18, 7.94, 12.61], [5.58, 0.81, 12.62], [7.55, 7.55, 13.01], [1.23, 1.23, 13.01], [2.2, 8.78, 13.79], [0.0, 2.2, 13.79], [6.59, 0.0, 13.79], [0.0, 6.59, 13.79], [4.39, 4.39, 13.79], [7.55, 1.23, 14.58], [1.23, 7.55, 14.58], [8.0, 5.62, 15.02], [0.79, 3.16, 15.02], [5.62, 8.0, 15.02], [3.16, 0.79, 15.02], [3.04, 3.04, 15.14], [5.74, 5.74, 15.14], [4.39, 0.0, 15.99], [0.0, 4.39, 15.99], [7.43, 1.35, 16.84], [1.35, 7.43, 16.84], [5.18, 1.23, 16.96], [3.6, 7.55, 16.96], [7.55, 3.6, 16.96], [1.23, 5.18, 16.96], [3.16, 3.16, 17.4], [5.62, 5.62, 17.4], [6.59, 4.39, 18.19], [4.39, 6.59, 18.19], [2.2, 4.39, 18.19], [4.39, 2.2, 18.19], [0.0, 0.0, 18.19], [3.16, 5.62, 18.97], [5.62, 3.16, 18.97], [3.6, 1.23, 19.42], [5.18, 7.55, 19.42], [1.23, 3.6, 19.42], [7.55, 5.18, 19.42], [7.43, 7.43, 19.54], [1.35, 1.35, 19.54], [0.0, 4.39, 20.38], [4.39, 0.0, 20.38], [3.04, 5.74, 21.23], [5.74, 3.04, 21.23], [0.79, 5.62, 21.35], [8.0, 3.16, 21.35], [3.16, 8.0, 21.35], [5.62, 0.79, 21.35], [7.55, 7.55, 21.79], [1.23, 1.23, 21.79], [2.2, 8.78, 22.58], [0.0, 2.2, 22.58], [6.59, 0.0, 22.58], [0.0, 6.59, 22.58], [4.39, 4.39, 22.58], [7.55, 1.23, 23.37], [1.23, 7.55, 23.37], [8.01, 5.63, 23.83], [0.77, 3.19, 23.8], [5.64, 8.0, 23.84], [3.2, 0.82, 23.76], [3.01, 3.05, 23.92], [5.79, 5.74, 23.88], [4.37, 8.78, 24.76], [8.69, 4.33, 24.81], [7.39, 1.23, 25.65], [1.18, 7.31, 25.57], [5.06, 1.14, 25.89], [3.53, 7.45, 25.56], [7.39, 3.53, 25.67], [1.02, 5.09, 25.91], [3.09, 3.29, 26.18], [5.57, 5.57, 26.19], [6.49, 4.26, 26.99], [4.09, 6.25, 26.61], [2.04, 4.37, 27.12], [4.15, 2.17, 27.01], [0.08, 8.75, 26.69], [2.98, 5.76, 27.78], [5.36, 3.18, 27.8], [3.48, 1.15, 28.28], [1.3, 3.44, 28.39], [7.51, 4.87, 28.27], [1.11, 1.01, 28.3], [8.45, 3.6, 29.08], [5.7, 1.05, 29.09], [7.84, 1.96, 28.88], [1.18, 0.41, 53.6], [2.06, 3.04, 53.35], [2.06, 3.04, 51.53], [2.05, 3.04, 49.7], [1.17, 0.41, 49.53], [2.05, 3.04, 47.21], [1.18, 0.41, 47.03], [1.17, 0.41, 45.2], [1.17, 0.41, 43.37], [2.05, 3.04, 43.19], [1.18, 0.41, 40.87], [2.05, 3.04, 40.68], [2.05, 3.04, 38.86], [2.05, 3.04, 37.03], [1.17, 0.41, 36.84], [2.07, 3.03, 34.53], [1.17, 0.41, 34.21], [3.04, 5.55, 32.65], [3.44, 5.28, 30.94], [2.74, 2.95, 30.39], [2.94, 5.68, 53.6], [3.82, 8.31, 53.35], [3.81, 8.31, 51.53], [3.81, 8.31, 49.7], [2.93, 5.68, 49.53], [3.81, 8.31, 47.21], [2.93, 5.68, 47.03], [2.93, 5.68, 45.2], [2.93, 5.68, 43.37], [3.81, 8.31, 43.19], [2.93, 5.68, 40.87], [3.81, 8.31, 40.68], [3.81, 8.31, 38.86], [3.81, 8.31, 37.03], [2.93, 5.68, 36.84], [3.82, 8.3, 34.5], [2.86, 5.7, 34.44], [4.87, 2.15, 32.66], [5.21, 2.27, 30.92], [3.48, 7.54, 30.04], [6.45, 7.43, 53.6], [7.33, 1.28, 53.35], [7.33, 1.28, 51.53], [7.32, 1.28, 49.7], [6.44, 7.43, 49.53], [7.32, 1.29, 47.21], [6.45, 7.43, 47.03], [6.45, 7.43, 45.2], [6.44, 7.43, 43.37], [7.32, 1.29, 43.19], [6.45, 7.44, 40.87], [7.32, 1.29, 40.68], [7.32, 1.29, 38.86], [7.32, 1.29, 37.03], [6.45, 7.44, 36.84], [7.33, 1.27, 34.59], [6.41, 7.45, 34.17], [8.35, 4.09, 32.59], [8.41, 4.14, 30.81], [7.74, 1.39, 31.18], [8.21, 3.92, 53.6], [0.3, 6.55, 53.35], [0.3, 6.56, 51.53], [0.3, 6.55, 49.7], [8.2, 3.92, 49.53], [0.3, 6.56, 47.21], [8.2, 3.92, 47.03], [8.2, 3.92, 45.2], [8.2, 3.92, 43.37], [0.3, 6.56, 43.19], [8.2, 3.92, 40.87], [0.3, 6.56, 40.68], [0.3, 6.56, 38.86], [0.3, 6.56, 37.03], [8.2, 3.92, 36.84], [0.31, 6.58, 34.48], [8.18, 3.91, 34.37], [1.37, 0.15, 32.41], [1.23, 0.05, 30.58], [8.47, 6.74, 29.83], [4.7, 2.16, 53.6], [5.57, 4.8, 53.35], [5.57, 4.8, 51.53], [5.57, 4.8, 49.7], [4.69, 2.16, 49.53], [5.57, 4.8, 47.21], [4.69, 2.16, 47.03], [4.69, 2.16, 45.2], [4.69, 2.16, 43.37], [5.57, 4.8, 43.19], [4.69, 2.17, 40.87], [5.57, 4.8, 40.68], [5.57, 4.8, 38.86], [5.57, 4.8, 37.03], [4.69, 2.17, 36.84], [5.57, 4.81, 34.49], [4.66, 2.15, 34.45], [6.28, 7.52, 32.32], [6.27, 7.76, 30.47], [5.72, 4.6, 30.21]], "largest_force_eV_per_A": 0.056}, "notes_on_the_results": {"warnings": ["Ca₄Al₆O₁₃'s bare levels, and so the dipole, are those of its partly filled plane, and may be far from a real surface's. So may the line-up, where the crystals hardly bond.", "Alone, the slab of Sr₂ZnN₂ has states deep in its gap, as a face that isn't fully reconstructed does. Its bare levels, the dipole and the work may therefore be far from a real surface's, and so may the line-up where the crystals hardly bond.", "The joined cell has rearranged, moving an atom of Ca in Ca₄Al₆O₁₃ by 2.2 Å, and another search could end elsewhere.", "Alone, the slab of Ca₄Al₆O₁₃ has rearranged, moving an atom of Ca by 1.4 Å. Its bare levels are that slab's, and the work is measured against it."]}, "run_times": ["structure search with the learned potential PET-MAD and D3 (215 atoms): 624 s on 16 vCPUs (AMD EPYC).", "r²SCAN+rVV10 potentials and edges of a bulk crystal in our DFT code, 2 runs (5 to 23 atoms): 4 to 21 s each on 16 vCPUs (AMD EPYC, Intel Xeon).", "HSE06 band edges of a bulk crystal in our DFT code, 2 runs (5 to 23 atoms): 6 to 90 s each on 16 vCPUs (AMD EPYC).", "r²SCAN+rVV10 relaxation of a slab in our DFT code, 3 runs (100 to 215 atoms): 74 to 493 s each on 16 vCPUs (AMD EPYC).", "r²SCAN+rVV10 single point of a slab in our DFT code (215 atoms): 507 s on 60 vCPUs (Intel Xeon).", "r²SCAN+rVV10 single point of a slab in our DFT code, 2 runs (100 to 115 atoms): 115 to 139 s each on 16 vCPUs (AMD EPYC)."]}